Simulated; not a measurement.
{"formula": "Sc3Cu4Ga7", "space_group": "C2/m", "property": "orbital make-up of the electronic states", "method": {"name": "r²SCAN, with Löwdin's projections of the states", "program": "our DFT code", "known_error": "In our tests on 61 crystals, our DFT code and VASP agreed within 0.05 eV on a centre and 1 point on a share nine times in ten, but another choice of orbitals often changes a share by 10 to 60% of itself, and typically moves a centre by 0.1 eV, or by 0.3 for an early metal's d and 0.7 for a metal's p."}, "notes": ["Our DFT code projects the states on free atoms' orbitals, made orthogonal by Löwdin's method, and our own script averages over energy, so counts and shares are approximate.", "A shell's centre is the mean energy of the middle 80% of its filled states, over all its element's atoms, and its marks are the means around their 10% and 90% points. Its count includes its share of the bonds, so a formally empty shell has one too.", "Energies are from the Fermi level, and states are counted down to −12 eV, or −17 for Sc 3d, Ga 4s and Ga 4p. A shell may have gaps between its marks, so its centre is a mean and needn't be a level. Weight in a distant band can pull a mark far out, and the centre too.", "Densities of states are of both spins, and are converged to about 5%, except beside narrow peaks and in dips. Those at the Fermi level are averaged over about 0.1 eV, so beside a steep edge they take in its tail.", "The rest of the states lies in shells that aren't named, such as most elements' outer s, or in no orbital, as between the atoms. Most metals' empty p shells aren't projected on, so their neighbours' counts and shares take in part of that weight.", "The d shell of Sc is wide enough to take in part of the neighbours' states, so its weight in the filled states and at the Fermi level can be too high."], "structure": {"cell": {"a": 14.9, "b": 4.031, "c": 9.183, "beta": 127.39}, "sites": [["Sc", "2a", 0, 0, 0], ["Sc", "4i", 0.2994, 0, 0.2897], ["Cu", "4i", 0.346, 0, 0.9854], ["Cu", "4i", 0.4965, 0, 0.6783], ["Ga", "2c", 0, 0, 0.5], ["Ga", "4i", 0.1406, 0, 0.865], ["Ga", "4i", 0.143, 0, 0.4255], ["Ga", "4i", 0.3504, 0, 0.7334]], "relaxed_in": "r²SCAN", "starting_structure": "a guess, made by putting other elements into another crystal's structure, and relaxing or resizing it with learned potentials"}, "values": {"filled_shells": {"Sc 3d": {"electrons_per_atom": 1.9, "centre_eV": -2.07, "lower_mark_eV": -6.1, "upper_mark_eV": -0.3}, "Cu 3d": {"electrons_per_atom": 9.7, "centre_eV": -3.58, "lower_mark_eV": -4.4, "upper_mark_eV": -2.6}, "Ga 4s": {"electrons_per_atom": 1.1, "centre_eV": -6.98, "lower_mark_eV": -10.2, "upper_mark_eV": -2.3}, "Ga 4p": {"electrons_per_atom": 2.5, "centre_eV": -3.55, "lower_mark_eV": -8.1, "upper_mark_eV": -0.8}}, "states_at_the_fermi_level_per_eV_per_atom": 0.27, "mean_states_per_eV_per_atom_in_ranges_from_the_fermi_level": {"−1.5 to 0 eV": 0.42, "−0.3 to 0 eV": 0.27, "0 to 0.3 eV": 0.29, "0 to 1.5 eV": 0.38}, "shares_at_the_fermi_level_percent": {"Sc 3d": 46, "Ga 4p": 34, "Cu 3d": 8, "Ga 4s": 4, "the rest": 7}, "states_at_the_fermi_level_per_eV_per_atom_of_its_element": {"Sc 3d": 0.58, "Cu 3d": 0.078, "Ga 4s": 0.022, "Ga 4p": 0.18}}, "ground_state": {"method": "r²SCAN", "program": "our DFT code", "energy_above_hull_meV_per_atom": 6, "magnetic_order": "none"}, "notes_on_the_results": {"notes": ["Within 1.5 eV of the Fermi level the density of states, per eV and atom and averaged over about 0.1 eV, is highest (0.53) at −1.00 eV. Within 1.5 eV of the Fermi level it is lowest (0.26) at −0.10 eV."]}, "run_times": {"this_property": ["Our DFT code, r²SCAN single point with density of states (14 atoms, 10×10×10 k-mesh, 18×18×18 k-mesh for the density of states): 3.7 min on 16 vCPUs (AMD EPYC)."]}}